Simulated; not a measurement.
{"formula": "Rb2TaCl6", "space_group": "I4/mmm", "property": "a calculation that gave no result", "of": {"calculation": "magnetocrystalline anisotropy", "settings": {"functional": "r2SCAN", "self-consistent": false}}, "method": {"name": "magnetocrystalline anisotropy, for the crystal as relaxed in r²SCAN+rVV10", "program": "dft"}, "notes": ["The remaining notes are on the crystal's structure and ground state.", "Without a U, the gap in r²SCAN+rVV10 of a compound with moments on an open d shell can be several times too narrow.", "The magnetic orders were compared without spin–orbit coupling, which is strong on Ta, and can change which is lowest.", "r²SCAN+rVV10 can choose the wrong magnetic order, or give one to a crystal that really has none."], "structure": {"cell": {"a": 7.221, "c": 9.463}, "sites": [["Rb", "4d", 0, 0.5, 0.25], ["Ta", "2a", 0, 0, 0], ["Cl", "4e", 0, 0, 0.2505], ["Cl", "8h", 0.2383, 0.2383, 0]], "relaxed_in": "r²SCAN+rVV10", "starting_structure": "a guess, made by putting other elements into another crystal's structure, and relaxing or resizing it with learned potentials"}, "ground_state": {"method": "r²SCAN+rVV10", "program": "dft", "energy_above_hull_meV_per_atom": 0, "magnetic_order": "antiferromagnetic"}, "notes_on_the_results": {"notes": ["The anisotropy is not settled, since the spins' response to spin–orbit coupling could not be solved in second variation. Self-consistent runs, which don't need that response, weren't made."]}, "run_times": {"this_calculation": ["r²SCAN single point with force-theorem magnetic anisotropy, stopped by an error (18 atoms, 32 k-points, spin-polarised): 28 s on 16 vCPUs (AMD EPYC).", "r²SCAN single point (18 atoms, 32 k-points, spin-polarised): 48 s on 4 vCPUs (Intel Xeon).", "pymatgen, Ewald sums of magnetic dipoles: 1 s on 4 vCPUs (AMD EPYC).", "Together these used 11 vCPU-minutes."]}}